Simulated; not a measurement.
{"material": "amorphous Si₈₃Ta₁₇ oxynitride with 5% N", "family": "silicate, aluminate and oxynitride glasses", "design": {"Al": 0, "Mg": 0, "Sr": 0, "La": 0, "Y": 0, "Sc": 0, "Ta": 17, "Ti": 0, "nitrogen": 5}, "nominal_atomic_percent": {"Si": 27.36, "Ta": 5.6, "O": 63.69, "N": 3.35}, "method": "One small cell of this glass, which a learned potential quenched from the melt. r²SCAN in the DFT code relaxed the atoms without spin, in a cell whose volume the potential had set, and HSE06 was run on the result. A gap lies between a cell's highest filled and lowest empty levels at Γ, so tail and defect states count. The formation energy is from the elements' crystals and O₂ and N₂ molecules, with no correction. The quench is many orders of magnitude faster than any real melt's, and the glass has no hydrogen or pores, so a deposited film may be denser or lighter. This composition may crystallise, unmix or lose nitrogen when it is really melted.", "check_against_measurements": "None of these values has been checked against measurements.", "atoms_in_the_cell": {"N": 2, "O": 51, "Si": 22, "Ta": 4}, "shows_crystalline_order": false, "formation_energy_ev_per_atom": -2.845, "r2scan_gap_ev": 3.706, "hse06_gap_ev": 4.714, "relaxation": {"converged": true, "steps": 6, "energy_change_ev": -0.139, "largest_force_left_ev_per_angstrom": 0.048}, "structure_from_the_learned_potential": {"cubic_cell_side_angstrom": 10.662, "positions_angstrom": {"N": [[9.957, 10.387, 9.027], [9.169, 0.138, 6.592]], "O": [[2.101, 6.808, 8.51], [8.482, 2.38, 8.755], [10.195, 4.405, 3.976], [9.734, 1.736, 4.493], [2.674, 5.197, 0.871], [0.932, 2.472, 0.911], [5.325, 7.949, 4.666], [1.549, 5.022, 6.787], [7.493, 8.043, 3.191], [6.546, 7.894, 9.764], [7.115, 10.429, 9.56], [1.903, 0.689, 9.925], [9.454, 9.63, 4.108], [3.339, 1.12, 4.323], [8.822, 8.941, 0.292], [3.784, 1.071, 8.267], [5.808, 7.242, 7.191], [5.829, 4.527, 2.686], [0.083, 5.064, 1.394], [6.135, 2.879, 4.685], [2.909, 9.267, 8.777], [7.034, 5.519, 8.785], [0.749, 8.391, 10.152], [3.24, 7.575, 0.048], [10.23, 3.459, 6.494], [1.359, 0.143, 7.353], [0.25, 10.517, 0.983], [9.957, 7.013, 3.135], [4.248, 9.625, 2.968], [8.812, 7.447, 5.405], [3.919, 4.96, 7.865], [6.314, 9.287, 1.234], [8.249, 7.812, 7.919], [5.578, 3.283, 9.049], [9.852, 5.944, 7.297], [3.394, 2.772, 6.426], [4.674, 6.875, 2.015], [2.632, 3.311, 9.618], [5.527, 5.407, 5.226], [10.636, 8.513, 7.035], [0.3, 4.388, 9.094], [7.415, 0.596, 4.37], [5.015, 5.511, 10.456], [7.077, 4.051, 0.374], [7.586, 2.565, 2.508], [1.396, 2.779, 4.686], [2.761, 0.776, 1.765], [8.315, 5.153, 2.372], [3.734, 3.771, 4.058], [3.446, 6.825, 6.143], [5.342, 1.272, 2.704]], "Si": [[9.865, 5.417, 2.732], [3.896, 0.534, 2.914], [7.222, 4.065, 1.964], [7.225, 9.135, 10.572], [6.187, 4.593, 9.817], [6.63, 1.772, 3.572], [8.945, 8.066, 3.907], [8.962, 0.348, 4.881], [6.873, 7.088, 8.398], [0.116, 4.653, 7.472], [5.294, 4.199, 4.188], [2.961, 2.597, 4.897], [3.914, 6.247, 0.692], [2.229, 8.023, 9.549], [1.473, 0.93, 0.784], [5.046, 6.86, 5.806], [2.77, 5.935, 7.318], [10.277, 9.537, 10.481], [10.512, 3.108, 4.913], [9.423, 7.42, 6.882], [2.509, 0.148, 8.548], [10.539, 10.098, 7.425]], "Ta": [[5.618, 8.303, 2.78], [1.227, 4.156, 0.115], [8.36, 0.682, 8.412], [3.873, 3.044, 8.265]]}}, "structure_relaxed_by_dft": {"cubic_cell_side_angstrom": 10.662, "positions_angstrom": {"N": [[9.936, 10.418, 9.022], [9.181, 0.148, 6.557]], "O": [[2.058, 6.765, 8.568], [8.444, 2.354, 8.753], [10.162, 4.414, 3.954], [9.736, 1.752, 4.457], [2.676, 5.204, 0.812], [1.012, 2.477, 0.887], [5.301, 7.823, 4.649], [1.545, 5.018, 6.792], [7.492, 8.039, 3.217], [6.558, 7.929, 9.755], [7.138, 10.489, 9.632], [1.935, 0.625, 9.932], [9.471, 9.637, 4.068], [3.342, 1.132, 4.333], [8.829, 8.966, 0.308], [3.784, 1.072, 8.249], [5.822, 7.221, 7.21], [5.863, 4.547, 2.762], [0.089, 5.035, 1.385], [6.109, 2.835, 4.707], [2.912, 9.23, 8.713], [7.055, 5.535, 8.823], [0.748, 8.448, 10.145], [3.24, 7.613, 0.049], [10.219, 3.466, 6.471], [1.353, 0.15, 7.353], [0.241, 10.558, 0.999], [9.951, 7.017, 3.105], [4.281, 9.632, 3.023], [8.851, 7.465, 5.399], [3.896, 4.956, 7.896], [6.311, 9.24, 1.249], [8.258, 7.817, 7.916], [5.598, 3.29, 9.012], [9.852, 5.947, 7.293], [3.395, 2.803, 6.416], [4.682, 6.876, 1.986], [2.621, 3.299, 9.573], [5.473, 5.329, 5.332], [10.649, 8.522, 7.069], [0.274, 4.356, 9.081], [7.43, 0.587, 4.351], [5.003, 5.526, 10.42], [7.021, 4.012, 0.391], [7.589, 2.59, 2.543], [1.395, 2.806, 4.662], [2.772, 0.737, 1.786], [8.319, 5.175, 2.302], [3.731, 3.764, 4.03], [3.43, 6.847, 6.208], [5.354, 1.268, 2.699]], "Si": [[9.856, 5.423, 2.705], [3.91, 0.541, 2.939], [7.21, 4.071, 1.98], [7.226, 9.162, 10.586], [6.185, 4.592, 9.812], [6.634, 1.771, 3.577], [8.955, 8.071, 3.898], [8.988, 0.352, 4.854], [6.894, 7.098, 8.411], [0.109, 4.647, 7.455], [5.285, 4.17, 4.233], [2.956, 2.614, 4.888], [3.908, 6.272, 0.662], [2.211, 8.04, 9.545], [1.508, 0.912, 0.783], [5.025, 6.809, 5.859], [2.748, 5.934, 7.354], [10.27, 9.583, 10.487], [10.508, 3.122, 4.889], [9.442, 7.435, 6.888], [2.523, 0.123, 8.517], [10.532, 10.117, 7.412]], "Ta": [[5.612, 8.297, 2.807], [1.233, 4.164, 0.085], [8.326, 0.671, 8.385], [3.885, 3.037, 8.257]]}}, "run_times": ["a learned potential's quench at 7 K/ps in LAMMPS, 4 melts to a run, 4 runs (400 to 401 atoms): 3,782 to 4,994 s each on 4 vCPUs (AMD EPYC).", "a learned potential's quench of 6 small cells in LAMMPS (82 atoms): 264 s on 4 vCPUs (AMD EPYC).", "r²SCAN relaxation, 6 runs (79 to 82 atoms): 43 to 122 s each on 16 vCPUs (AMD EPYC, Intel Xeon).", "r²SCAN single point, 6 runs (79 to 82 atoms): 6 to 11 s each on 16 vCPUs (AMD EPYC).", "HSE06 single point, 6 runs (79 to 82 atoms): 15 to 27 s each on 16 vCPUs (AMD EPYC)."]}